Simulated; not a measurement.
{"reaction": "MoO2Br2 + (CH3)3CNH2 → MoO2((CH3)3CNH)Br + HBr", "what": "Protolysis in the gas: the (CH3)3CNH of (CH3)3CNH2 takes the place of Br on Mo, and that leaves with its H.", "about": "One reaction of two uncharged molecules in the gas. The first is a precursor for atomic layer or chemical vapour deposition, a fragment of one or the product of its earlier exchanges, and the other a co-reactant, etchant, by-product or radical that it may meet. Such reactions run where doses overlap, and are only analogues of those on a surface. The reaction was listed by rule, so the same pair may react faster in another way, and its molecules may never have been made. Each is taken as a monomer, though some, such as BH3 and many of Al's, dimerise. Formulas show which atoms are joined, and no multiple bonds.", "method": {"program": "PySCF 2.15.1, in Gaussian basis sets with density fitting. Elements beyond Kr have scalar-relativistic core potentials, and lighter ones no relativity.", "search": "The learned potential OrbMol-v2 searched each molecule's shapes, conformers and spins. It sought the path from random guesses with the bonds half made, and by drawing the free molecules together, and followed each saddle down on both sides. Isomers of one complex are taken to interconvert freely.", "structures": "The lowest few forms of each molecule and the lowest path's saddles were relaxed in ωB97X-D3(BJ), in def2-TZVP with def2-SVP on C and H. So were that path's intermediates, and the reactants' complex and the deepest one where the potential binds them by over 34 kJ/mol, in one whole spin. That functional also gave the harmonic vibrations (by finite differences), the dipoles, the Mayer bond orders and the Hirshfeld charges, whose free atoms are spherical, spin-restricted Hartree–Fock ones.", "energies": "Single points on those structures in def2-TZVPD, with no counterpoise correction. ωB97M-V is the main method, and each molecule has the spin that is lowest in it. Open shells are unrestricted, and so is a singlet saddle, pair's complex or molecule with a partly filled d shell, where ωB97X-D3(BJ) finds that lower. Those states were tested for stability only in that functional, from which the others start. The d⁰ molecules of Cr, Ru and Os were tested too, unless a doubt says otherwise, but are taken as open shells only where all four functionals prefer that by 8 kJ/mol or more, since exact exchange favours it. Other singlet molecules are restricted and untested. r²SCAN has no exact exchange, and usually puts barriers too low. Spin–orbit coupling is left out, but for the levels of free O, OH and halogen atoms, which are from separate first-order PBE0 runs in our DFT code.", "thermal_terms": "Ideal gases at 1 bar, of rigid rotors with unscaled harmonic vibrations, each in one conformer. The entropy of modes under about 100 cm⁻¹ is damped by Grimme's formula. All the methods share these terms.", "rates": "Transition-state theory from the free reactants over each saddle, with Eckart's tunnelling. That is in series with their meeting, as hard spheres 5 Å across, and with the products' parting, by detailed balance with such a meeting (or for a single product, with its falling apart at kT/h). They're forward rates, in the limit of high pressure, with any complex in a steady state. An error of 10 kJ/mol changes one eightfold at 300 °C. The shared entropies' error can be tenfold too, and isn't in the spread."}, "known_errors": ["Against measurements on small molecules, ωB97M-V missed three of our five marks. Its reaction enthalpies are off by 7 kJ/mol on average (8%) in 27 cases with no transition metal, which passed, and by 20 (24%) in 14 with one, which missed. Its 16 rates of abstraction are off threefold on average, which passed. Its 12 other rates are off twentyfold, and their changes between like cases by 106%, which missed. The worst are its only two of transition metals: Ti(NMe2)4 with NH3 is ten million times too slow, for no known reason, and Fe(CO)4 with H2, which changes spin, 20,000 times too fast. Its 20 activation energies are off by 7 kJ/mol (42%), which missed. In that order CCSD(T), which lacks that Ti case, is off by 6%, 16%, elevenfold, eightfold and 21%. Four more cases have no calculated rate. Nearly all the rates are of silanes and germanes, and none is of Mo, W, Ru, Rh or Ir, nor of an exchange between centres, a silylation, an addition to an oxo or a transfer of O.", "In 47 random cases with a rate, most of them small, a separate search from other random starts gave one over ten times higher in 1 (2%), by 300,000 times, and over ten times lower in 2.", "DFT refines only the potential's lowest saddle for a stage, unless that fails. "], "molecules": {"MoO2Br2": {"spin": "singlet", "reacting_bonds": ["Mo–Br 2.38 Å, order 1.03"], "charges_e": ["Mo +0.83"], "dipole_D": 1.25, "symmetry_number": 2}, "(CH3)3CNH2": {"spin": "singlet", "reacting_bonds": ["H–N 1.02 Å, order 0.99"], "dipole_D": 1.29, "symmetry_number": 1}, "MoO2((CH3)3CNH)Br": {"spin": "singlet", "reacting_bonds": ["Mo–N 1.90 Å, order 1.09"], "charges_e": ["Mo +0.85"], "dipole_D": 4.97, "symmetry_number": 1}, "HBr": {"spin": "singlet", "reacting_bonds": ["H–Br 1.42 Å, order 0.99"], "dipole_D": 0.95, "symmetry_number": 1}}, "reaction_enthalpy_at_298_K_kJ_mol": {"ωB97M-V": 16.7, "PW6B95-D3(BJ)": 20.8, "PBE0-D3(BJ)": 19.5, "r²SCAN-D4": 21.7, "range": "5.0 kJ/mol, 25% of their mean size", "signs": "agree"}, "of_which_zero_point_kJ_mol": -12.5, "reaction_entropy_at_298_K_J_mol_K": -25.1, "ωB97M-V_reaction_free_energy_at_1_bar_kJ_mol": {"100 °C": 26.5, "200 °C": 29.5, "300 °C": 32.4, "400 °C": 35.3}, "paths": [{"whole_spin": "singlet", "tries": 160, "path": "The lowest found. A lower one may exist.", "stages": [{"imaginary_mode_cm-1": "746i", "enthalpy_over_the_free_reactants_at_298_K_kJ_mol": {"ωB97M-V": 37.3, "PW6B95-D3(BJ)": 37.9, "PBE0-D3(BJ)": 25.0, "r²SCAN-D4": 24.6, "range": "13.3 kJ/mol, 43% of their mean size", "signs": "agree"}, "of_which_zero_point_kJ_mol": -11.6, "entropy_at_298_K_J_mol_K": -177.1, "parting": ["Mo–Br 3.58 Å, order 0.16", "H–N 1.37 Å, order 0.28"], "forming": ["Mo–N 2.01 Å, order 0.79", "H–Br 1.62 Å, order 0.69"], "charge_on_the_first_reactants_atoms_e": -0.18, "structure_Å": "Mo 0.00 0.00 0.00; Br -1.78 1.08 -2.91; Br -1.55 1.58 0.90; O 0.50 -0.95 1.27; O 1.35 0.75 -0.59; C -0.68 -3.56 -0.61; H 0.07 -3.89 -1.34; H -0.16 -3.27 0.32; H -1.33 -4.41 -0.39; C -1.50 -2.40 -1.17; C -2.18 -2.79 -2.49; H -1.43 -3.09 -3.24; H -2.85 -3.65 -2.32; H -2.77 -1.96 -2.90; C -2.54 -1.91 -0.16; H -3.08 -1.03 -0.53; H -2.08 -1.67 0.82; H -3.28 -2.71 0.04; N -0.60 -1.24 -1.46; H 0.14 -1.50 -2.11; H -1.23 -0.26 -2.19"}], "lowest_complexes_found": [{"what": "the reactants' complex", "enthalpy_over_the_free_reactants_at_298_K_kJ_mol": {"ωB97M-V": -81.7, "PW6B95-D3(BJ)": -78.1, "PBE0-D3(BJ)": -81.2, "r²SCAN-D4": -76.3, "range": "5.4 kJ/mol, 7% of their mean size", "signs": "agree"}, "entropy_at_298_K_J_mol_K": -180.3, "parting": ["Mo–Br 2.51 Å, order 0.90", "H–N 1.02 Å, order 0.95"], "forming": ["Mo–N 2.28 Å, order 0.45", "H–Br 2.60 Å, order 0.02"], "charge_on_the_first_reactants_atoms_e": -0.27}]}], "rates": {"°C": [100, 200, 300, 400], "log10_rate_constant_cm3_per_molecule_and_s": {"ωB97M-V": [-20.9, -19.8, -19.0, -18.5], "PW6B95-D3(BJ)": [-21.0, -19.8, -19.1, -18.5], "PBE0-D3(BJ)": [-19.2, -18.4, -17.9, -17.5], "r²SCAN-D4": [-19.1, -18.4, -17.9, -17.5], "range": [1.9, 1.4, 1.2, 1.0]}, "ωB97M-V_log10_chance_per_collision": [-11.3, -10.3, -9.6, -9.1], "ωB97M-V_limited_at_300_°C_by": "a saddle", "ωB97M-V_tunnelling_factor_at_the_highest_saddle": [1.5, 1.3, 1.2, 1.1]}, "run_times": ["search over shapes, conformers and spins, with the learned potential OrbMol-v2, 4 runs (2 to 19 atoms): 14 to 121 s each on 4 vCPUs (AMD EPYC).", "ωB97X-D3(BJ) relaxations and vibrations, and single points in four functionals, in PySCF, 2 runs (5 to 19 atoms): 280 to 2,926 s each on 8 vCPUs (AMD EPYC).", "ωB97X-D3(BJ) relaxations and vibrations, and single points in four functionals, in PySCF, 2 runs (2 to 16 atoms): 10 to 340 s each on 4 vCPUs (AMD EPYC).", "search for a reaction's path, with the learned potential OrbMol-v2, 2 runs (21 atoms): 742 to 751 s each on 16 vCPUs (AMD EPYC).", "ωB97X-D3(BJ) saddle search and vibrations, and single points in four functionals, in PySCF (21 atoms): 2,368 s on 16 vCPUs (Intel Xeon).", "ωB97X-D3(BJ) relaxation of a complex, its vibrations, and single points in four functionals, in PySCF (21 atoms): 2,593 s on 16 vCPUs (Intel Xeon)."]}